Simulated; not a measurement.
{"formula": "Hf8Si", "space_group": "I4/mmm", "property": "orbital make-up of the electronic states", "method": {"name": "r²SCAN, with Löwdin's projections of the states", "program": "our DFT code", "known_error": "In our tests on 61 crystals, our DFT code and VASP agreed within 0.05 eV on a centre and 1 point on a share nine times in ten, but another choice of orbitals often changes a share by 10 to 60% of itself, and typically moves a centre by 0.1 eV, or by 0.3 for an early metal's d and 0.7 for a metal's p."}, "notes": ["Our DFT code projects the states on free atoms' orbitals, made orthogonal by Löwdin's method, and our own script averages over energy, so counts and shares are approximate.", "A shell's centre is the mean energy of the middle 80% of its filled states, over all its element's atoms, and its marks are the means around their 10% and 90% points. Its count includes its share of the bonds, so a formally empty shell has one too.", "Energies are from the Fermi level, and states are counted down to −17 eV. A shell may have gaps between its marks, so its centre is a mean and needn't be a level. Weight in a distant band can pull a mark far out, and the centre too.", "Densities of states are of both spins, and are converged to about 5%, except beside narrow peaks and in dips. Those at the Fermi level are averaged over about 0.1 eV, so beside a steep edge they take in its tail.", "The rest of the states lies in shells that aren't named, such as most elements' outer s, or in no orbital, as between the atoms. Most metals' empty p shells aren't projected on, so their neighbours' counts and shares take in part of that weight.", "These states are calculated without spin–orbit coupling, which would split Hf 5d."], "structure": {"cell": {"a": 9.376, "c": 4.28}, "sites": [["Hf", "8h", 0.3381, 0.3381, 0], ["Hf", "8i", 0.3285, 0, 0], ["Si", "2a", 0, 0, 0]], "relaxed_in": "r²SCAN", "starting_structure": "a guess, made by putting other elements into a known structure and scaling its cell"}, "values": {"filled_shells": {"Hf 5d": {"electrons_per_atom": 3.1, "centre_eV": -1.7, "lower_mark_eV": -3.8, "upper_mark_eV": -0.4}, "Si 3p": {"electrons_per_atom": 3.1, "centre_eV": -3.22, "lower_mark_eV": -5.2, "upper_mark_eV": -1.0}}, "states_at_the_fermi_level_per_eV_per_atom": 0.92, "mean_states_per_eV_per_atom_in_ranges_from_the_fermi_level": {"−1.5 to 0 eV": 0.99, "−0.3 to 0 eV": 0.76, "0 to 0.3 eV": 0.97, "0 to 1.5 eV": 0.98}, "shares_at_the_fermi_level_percent": {"Hf 5d": 87, "Si 3p": 2, "the rest": 11}, "states_at_the_fermi_level_per_eV_per_atom_of_its_element": {"Hf 5d": 0.9, "Si 3p": 0.15}}, "ground_state": {"method": "r²SCAN", "program": "our DFT code", "energy_above_hull_meV_per_atom": 174, "magnetic_order": "none"}, "notes_on_the_results": {"notes": ["Within 1.5 eV of the Fermi level the density of states, per eV and atom and averaged over about 0.1 eV, is highest (1.38) at −0.80 eV. It stays above half of that from −1.38 to +1.43 eV. Within 1.5 eV of the Fermi level it is lowest (0.56) at the upper end of that range."]}, "run_times": {"this_property": ["Our DFT code, r²SCAN single point with density of states (9 atoms, 9×9×9 k-mesh, 17×17×17 k-mesh for the density of states): 72 s on 16 vCPUs (AMD EPYC)."]}}